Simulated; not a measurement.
{"material": "C2/c Ta₂O₅(100) on R-3m AgScO₂(0001)", "family": "junctions of semiconductors and insulators", "design": {"substrate": "AgScO2", "film": "Ta2O5", "fit": 1}, "method": "One abrupt interface between two stoichiometric slabs in vacuum, at 0 K, with the film strained to the substrate. Indices are on the axes of each space group's standard setting. Each crystal was relaxed beforehand in r²SCAN+rVV10 in VASP. The learned potential PET-MAD ranked its faces and endings, and with D3 chose the arrangement, and but for magnetic metals and some other magnets set the film's thinning and inner displacements and each slab's far face, which DFT holds as they are. r²SCAN+rVV10 in our DFT code (PAW, 480 eV, dipole correction) relaxed up to 6 Å on each side of the interface, and the same atoms of each slab alone, for up to three pairs of endings. The values are those of the pair with the highest work of separation less the cost of its two cuts, which is the potential's less what the bare slabs gain in DFT. Band edges are those of the unstrained bulk crystals in HSE06, plus any spin–orbit shift from r²SCAN in VASP, lined up by the atoms' potentials in each slab's middle, and followed to the interface along any field there.", "check_against_measurements": {"summary": "The valence offsets were compared with published measurements on 103 pairs, whatever face was measured, and the conduction offsets on 40, many of them derived from measured gaps. They were 0.91 and 0.93 eV off (root mean square). Half of the valence offsets were within 0.38 eV, but 19 missed by over 1 eV, and the worst by 3.9 eV. Sorted afterwards, those with a face that is said to be made neutral by a partly filled plane, or with a warning of a field, did no better than predicting no change, and those with a gap of over 6 eV were about 1.2 eV off. The work and the dipole are unchecked. About a fifth of the library was added after this comparison: most of its magnets, ordered alloys and semimetals, every crystal of over 24 atoms, and those with Pr, Nd or a noble gas.", "properties": {"valence offset": {"bar": "missed, with a mean error in a change of 0.92 eV, against a bar of 0.35 and 1.76 for predicting no change", "least_change_taken_as_resolved": "0.95 eV"}, "conduction offset": {"bar": "missed, with a mean error in a change of 0.70 eV, against a bar of 0.35 and 1.42 for predicting no change", "least_change_taken_as_resolved": "0.95 eV"}}}, "known_limit": "Our DFT code often warns that a k-mesh, which is shifted off Γ, lacks the crystal's symmetry. For 107 bulk crystals with that warning, the HSE06 gaps were within 0.1 eV of VASP's. Its effect on the slabs is untested.", "warnings": ["This is the B form of Ta₂O₅, which is made under pressure, and not the form of usual films.", "Nothing tests how far the two crystals would react in time, or whether this interface could be grown. Other faces, endings or oxygen contents can give very different values."], "caution": "Some of these results are doubtful; see the notes after them.", "substrate": {"formula": "AgScO2", "space_group": "R-3m", "lattice_lengths_A": [3.199, 3.199, 18.572], "face": "(0001)", "cells_in_the_ending": 2, "outer_planes_before_relaxing": "Ag, O₂ at 2.1 Å", "on_the_relaxed_bare_face": "each element's outermost atom lies at a depth of 0.0 Å for Ag, 1.4 Å for O and 2.4 Å for Sc", "hse06_gap_eV": 3.52, "r2scan_rvv10_gap_without_spin_orbit_coupling_eV": 2.52, "spin_orbit_coupling_included": true, "bare_ionisation_energy_eV": 4.56, "bare_electron_affinity_eV": 1.04}, "film": {"formula": "Ta2O5", "space_group": "C2/c", "lattice_lengths_A": [12.798, 4.838, 5.511], "face": "(100)", "cells_in_the_ending": 1, "outer_planes_before_relaxing": "O₂, Ta₂ at 0.8 Å, O₂ at 1.2 Å, O₂ at 2.5 Å", "on_the_relaxed_bare_face": "each element's outermost atom lies at a depth of 0.0 Å for O and 0.8 Å for Ta", "note": "The lattice lengths are the unstrained crystal's, and the bare levels the strained film's.", "hse06_gap_eV": 4.69, "r2scan_rvv10_gap_without_spin_orbit_coupling_eV": 3.68, "spin_orbit_coupling_included": true, "bare_ionisation_energy_eV": 8.86, "bare_electron_affinity_eV": 4.17}, "fit": "2 cells of Ta₂O₅(100) on 6 of AgScO₂(0001), with [001] along [1-100], in 53.2 Å² and 156 atoms; the film is strained by +0.6% and −0.8% in the plane and +0.0% along its normal", "values": {"valence_offset_eV": -3.94, "conduction_offset_eV": -2.78, "work_of_separation_J_per_m2": 0.78, "shortest_distance_across_A": 2.16, "interface_dipole_eV": 0.36, "alignment": "staggered (type II), with the lower conduction edge in Ta₂O₅ and the higher valence edge in AgScO₂"}, "standard_errors": {"valence_offset_eV": 0.2, "conduction_offset_eV": 0.2, "interface_dipole_eV": 0.2}, "definitions": {"valence_offset_eV": "The film's valence edge less the substrate's.", "conduction_offset_eV": "The film's conduction edge less the substrate's.", "work_of_separation_J_per_m2": "The energy to part the interface into two relaxed slabs, with the film still strained.", "shortest_distance_across_A": "The shortest distance between an atom of the substrate and one of the film.", "interface_dipole_eV": "How far joining raises the film's levels against the substrate's, from where a common vacuum level puts them.", "standard_errors": "Rough allowances for tied endings, a field in a slab, charge in r²SCAN's bands or a semimetal's gap on the k-mesh. They aren't statistical, and leave out the method's own error."}, "search": ["the learned potential PET-MAD, with D3's dispersion, relaxed 32 placings, and has a work of separation of 1.04 J/m² for this one", "AgScO₂(0001) is made neutral by a partly filled outer plane, and ends, before relaxing and in 2 cells of its face, in Ag, O₂ at 2.1 Å", "Ta₂O₅ ends, before relaxing and in one cell of its face, in O₂, Ta₂ at 0.8 Å, O₂ at 1.2 Å, O₂ at 2.5 Å"], "other_endings": [], "bonding": "shortest distance across 2.16 Å (O–Ag, the film's atom first); contacts within 1.17 times their covalent radii and 0.7 Å of both atoms' shortest: O–Ag 5.6 per nm² at 2.16–2.21 Å, Ta–Ag 1.9 per nm² at 2.85 Å", "structure": {"cell_A": [[-4.799, -2.771, 0.0], [4.799, -8.312, 0.0], [0.0, 0.0, 50.4]], "symbols": "Ag O O Sc Sc O O Ag Ag O O Sc Sc O O Ag Ag O O Sc Sc O O Ag Ag O O Sc Sc O O Ag Ag O O Sc Sc O O Ag Ag O O Sc Sc O O Ag Ag O O Sc Sc O O Ag Ag O O Sc Sc O O Ag Ag O O Sc Sc O O Ag O O Ta Ta O O O O O O Ta Ta O O O O Ta Ta O O O O O O Ta Ta O O O O Ta Ta O O O O O O Ta Ta O O O O Ta Ta O O O O O O Ta Ta O O O O Ta Ta O O O O O O Ta Ta O O O O Ta Ta O O O O O O Ta Ta O O", "substrate_atoms": 72, "positions_from_the_learned_potential_A": [[-1.5, -6.4, 6.78], [-0.01, -5.54, 8.25], [-3.19, -5.53, 8.17], [1.58, -4.62, 9.18], [-1.58, -4.6, 9.31], [-1.63, -6.48, 10.27], [0.02, -3.68, 10.26], [0.0, -3.69, 12.32], [-1.6, -6.47, 12.32], [-0.0, -3.69, 14.39], [-1.6, -6.47, 14.39], [1.6, -2.77, 15.42], [0.0, -5.54, 15.42], [-1.6, -4.62, 16.45], [1.6, -4.62, 16.45], [1.6, -4.62, 18.51], [-1.6, -4.62, 18.51], [1.63, -4.61, 20.54], [-1.62, -4.6, 20.55], [-1.59, -6.42, 21.63], [-0.0, -3.68, 21.58], [0.03, -5.53, 22.54], [1.59, -2.8, 22.58], [1.5, -4.66, 24.07], [-3.1, -3.63, 6.78], [-1.61, -2.77, 8.25], [0.01, -11.07, 8.17], [-0.02, -1.85, 9.18], [1.62, -10.14, 9.31], [-3.23, -3.71, 10.27], [3.22, -9.22, 10.26], [-1.6, -0.92, 12.32], [-3.2, -3.69, 12.32], [-1.6, -0.92, 14.39], [-3.2, -3.69, 14.39], [0.0, -0.0, 15.42], [-1.6, -2.77, 15.42], [-3.2, -1.85, 16.45], [0.0, -1.85, 16.45], [0.0, -1.85, 18.51], [-3.2, -1.85, 18.51], [-0.0, -1.83, 20.55], [-3.19, -1.85, 20.56], [-3.22, -3.72, 21.65], [3.22, -9.21, 21.6], [-1.59, -2.77, 22.62], [-0.0, -11.05, 22.63], [-2.72, -2.12, 24.27], [0.1, -9.17, 6.78], [1.59, -8.31, 8.25], [-1.59, -8.3, 8.17], [3.18, -7.39, 9.18], [0.02, -7.37, 9.31], [-0.03, -9.25, 10.27], [1.62, -6.45, 10.26], [1.6, -6.47, 12.32], [0.0, -9.24, 12.32], [1.6, -6.47, 14.39], [-0.0, -9.24, 14.39], [3.2, -5.54, 15.42], [1.6, -8.31, 15.42], [0.0, -7.39, 16.45], [3.2, -7.39, 16.45], [3.2, -7.39, 18.51], [0.0, -7.39, 18.51], [3.22, -7.37, 20.55], [-0.02, -7.4, 20.55], [0.05, -9.24, 21.61], [1.57, -6.48, 21.54], [1.62, -8.31, 22.59], [3.17, -5.53, 22.64], [3.21, -6.98, 24.23], [1.12, -9.75, 43.62], [0.98, -3.97, 43.62], [-1.92, -1.49, 42.8], [-2.98, -5.19, 42.81], [0.01, -1.76, 42.78], [-2.26, -3.39, 42.79], [-2.76, -5.75, 41.02], [2.51, -9.34, 41.01], [-0.41, -2.49, 39.68], [-3.09, -3.4, 39.68], [1.38, -2.54, 39.28], [-2.24, -1.82, 39.28], [-1.44, -5.14, 38.46], [3.71, -8.5, 38.46], [-3.75, -4.49, 37.37], [-1.7, -2.52, 37.37], [-1.77, -4.31, 36.54], [-0.54, -0.88, 36.54], [0.02, -4.38, 36.15], [0.3, -10.39, 36.15], [-0.5, -1.7, 34.81], [-2.47, -3.89, 34.81], [1.81, -9.52, 33.47], [1.53, -3.51, 33.48], [-1.19, -1.27, 33.08], [-2.42, -4.71, 33.08], [-4.02, -3.86, 32.26], [-1.27, -3.06, 32.26], [3.27, -8.76, 31.15], [-1.88, -5.39, 31.14], [-4.33, -3.05, 30.38], [-0.73, -3.75, 30.37], [-2.55, -3.09, 29.93], [0.13, -2.18, 29.93], [-0.7, -4.55, 28.6], [4.57, -8.16, 28.61], [-3.04, -3.89, 26.88], [-0.83, -2.18, 26.85], [-1.11, -4.11, 26.84], [-0.02, -0.45, 26.87], [0.68, -4.11, 26.06], [0.86, -9.96, 26.0], [-1.28, -5.59, 43.62], [3.38, -8.13, 43.62], [0.48, -5.65, 42.8], [-0.58, -9.34, 42.81], [2.41, -5.92, 42.78], [0.14, -7.54, 42.79], [-0.36, -9.9, 41.02], [0.11, -5.18, 41.01], [1.99, -6.65, 39.68], [-0.69, -7.55, 39.68], [3.78, -6.7, 39.28], [0.16, -5.98, 39.28], [0.96, -9.3, 38.46], [1.31, -4.35, 38.46], [-1.35, -8.65, 37.37], [0.7, -6.67, 37.37], [0.63, -8.46, 36.54], [1.86, -5.03, 36.54], [2.42, -8.53, 36.15], [-2.1, -6.23, 36.15], [1.9, -5.85, 34.81], [-0.07, -8.05, 34.81], [-0.59, -5.36, 33.47], [3.93, -7.66, 33.48], [1.21, -5.43, 33.08], [-0.02, -8.86, 33.08], [-1.62, -8.01, 32.26], [1.13, -7.22, 32.26], [0.87, -4.6, 31.14], [0.52, -9.55, 31.15], [-1.93, -7.2, 30.37], [1.67, -7.9, 30.39], [-0.15, -7.25, 29.93], [2.53, -6.34, 29.93], [1.72, -8.74, 28.63], [2.18, -3.99, 28.61], [-0.62, -8.09, 26.93], [1.58, -6.36, 26.94], [1.29, -8.24, 26.9], [2.41, -4.58, 26.85], [3.07, -8.25, 26.0], [-1.52, -5.81, 26.06]], "relaxed_positions_A": [[-1.5, -6.4, 6.78], [-0.01, -5.54, 8.25], [-3.19, -5.53, 8.17], [1.58, -4.62, 9.18], [-1.58, -4.6, 9.31], [-1.63, -6.48, 10.27], [0.02, -3.68, 10.26], [0.0, -3.69, 12.32], [-1.6, -6.47, 12.32], [0.0, -3.69, 14.39], [-1.6, -6.47, 14.39], [1.6, -2.77, 15.42], [0.0, -5.54, 15.42], [-1.6, -4.62, 16.45], [1.6, -4.62, 16.45], [1.6, -4.62, 18.51], [-1.6, -4.62, 18.51], [1.62, -4.6, 20.56], [-1.62, -4.6, 20.58], [-1.6, -6.41, 21.65], [0.0, -3.68, 21.6], [0.03, -5.52, 22.58], [1.59, -2.8, 22.63], [1.55, -4.74, 24.11], [-3.1, -3.63, 6.78], [-1.61, -2.77, 8.25], [0.01, -11.07, 8.17], [-0.02, -1.85, 9.18], [1.62, -10.14, 9.31], [-3.23, -3.71, 10.27], [3.22, -9.22, 10.26], [-1.6, -0.92, 12.32], [-3.2, -3.69, 12.32], [-1.6, -0.92, 14.39], [-3.2, -3.69, 14.39], [0.0, 0.0, 15.42], [-1.6, -2.77, 15.42], [-3.2, -1.85, 16.45], [0.0, -1.85, 16.45], [0.0, -1.85, 18.51], [-3.2, -1.85, 18.51], [-0.0, -1.83, 20.57], [-3.2, -1.85, 20.58], [-3.22, -3.72, 21.65], [3.21, -9.21, 21.6], [-1.6, -2.76, 22.64], [-0.01, -11.04, 22.68], [-2.77, -2.17, 24.26], [0.1, -9.17, 6.78], [1.59, -8.31, 8.25], [-1.59, -8.3, 8.17], [3.18, -7.39, 9.18], [0.02, -7.37, 9.31], [-0.03, -9.25, 10.27], [1.62, -6.45, 10.26], [1.6, -6.47, 12.32], [0.0, -9.24, 12.32], [1.6, -6.47, 14.39], [0.0, -9.24, 14.39], [3.2, -5.54, 15.42], [1.6, -8.31, 15.42], [0.0, -7.39, 16.45], [3.2, -7.39, 16.45], [3.2, -7.39, 18.51], [0.0, -7.39, 18.51], [3.22, -7.37, 20.57], [-0.03, -7.4, 20.57], [0.05, -9.24, 21.62], [1.56, -6.48, 21.51], [1.62, -8.3, 22.63], [3.15, -5.53, 22.68], [3.16, -7.09, 24.18], [1.12, -9.75, 43.63], [0.99, -3.97, 43.64], [-1.91, -1.49, 42.82], [-2.98, -5.18, 42.82], [0.01, -1.76, 42.79], [-2.25, -3.38, 42.8], [-2.76, -5.74, 41.03], [2.52, -9.33, 41.02], [-0.41, -2.49, 39.69], [-3.08, -3.39, 39.69], [1.39, -2.54, 39.29], [-2.23, -1.82, 39.29], [-1.43, -5.13, 38.47], [3.71, -8.5, 38.47], [-3.74, -4.48, 37.38], [-1.7, -2.51, 37.38], [-1.77, -4.3, 36.55], [-0.54, -0.87, 36.55], [0.03, -4.37, 36.17], [0.3, -10.38, 36.16], [-0.49, -1.69, 34.82], [-2.46, -3.88, 34.82], [1.81, -9.51, 33.48], [1.54, -3.5, 33.49], [-1.19, -1.27, 33.09], [-2.42, -4.7, 33.09], [-4.01, -3.85, 32.27], [-1.26, -3.06, 32.27], [3.26, -8.76, 31.17], [-1.88, -5.39, 31.17], [-4.35, -3.05, 30.37], [-0.74, -3.77, 30.36], [-2.56, -3.1, 29.96], [0.11, -2.18, 29.95], [-0.68, -4.55, 28.61], [4.58, -8.14, 28.62], [-3.01, -3.88, 26.95], [-0.79, -2.18, 26.91], [-1.09, -4.1, 26.83], [0.0, -0.45, 26.87], [0.7, -4.08, 26.04], [0.91, -9.96, 26.03], [-1.27, -5.59, 43.63], [3.39, -8.12, 43.64], [0.49, -5.64, 42.82], [-0.58, -9.34, 42.82], [2.41, -5.92, 42.79], [0.15, -7.54, 42.8], [-0.36, -9.9, 41.03], [0.12, -5.18, 41.02], [1.99, -6.64, 39.69], [-0.69, -7.55, 39.69], [3.79, -6.69, 39.29], [0.17, -5.97, 39.29], [0.97, -9.29, 38.47], [1.32, -4.34, 38.47], [-1.34, -8.64, 37.38], [0.7, -6.67, 37.38], [0.63, -8.46, 36.55], [1.86, -5.03, 36.55], [2.43, -8.53, 36.17], [-2.1, -6.22, 36.16], [1.91, -5.85, 34.82], [-0.06, -8.04, 34.82], [-0.59, -5.36, 33.48], [3.94, -7.66, 33.49], [1.21, -5.43, 33.09], [-0.02, -8.86, 33.09], [-1.61, -8.01, 32.27], [1.13, -7.22, 32.27], [0.86, -4.6, 31.17], [0.52, -9.55, 31.17], [-1.96, -7.2, 30.34], [1.66, -7.92, 30.37], [-0.16, -7.26, 29.95], [2.51, -6.34, 29.95], [1.73, -8.74, 28.64], [2.19, -3.99, 28.6], [-0.6, -8.1, 26.95], [1.58, -6.36, 27.0], [1.31, -8.23, 26.89], [2.43, -4.6, 26.82], [3.11, -8.23, 26.05], [-1.48, -5.81, 26.08]], "largest_force_eV_per_A": 0.048}, "notes_on_the_results": {"warnings": ["Alone, the slab of AgScO₂ has states deep in its gap, as a face that isn't fully reconstructed does. Its bare levels, the dipole and the work may therefore be far from a real surface's, and so may the line-up where the crystals hardly bond.", "The slab of Ta₂O₅ carries a field, by which its levels are put 0.16 eV lower at the interface than in its middle. The values are less sure for that.", "In r²SCAN's narrower gaps the two crystals' bands overlap, so charge that passes between them may make the offsets too small.", "The joined cell has rearranged, moving an atom of Ag in AgScO₂ by 2.0 Å, and another search could end elsewhere.", "Alone, the slab of AgScO₂ has rearranged, moving an atom of Ag by 1.8 Å, much as in the joined cell. Its bare levels are that slab's, and the work is measured against it."]}, "run_times": ["structure search with the learned potential PET-MAD and D3 (156 atoms): 643 s on 16 vCPUs (AMD EPYC).", "r²SCAN+rVV10 potentials and edges of a bulk crystal in our DFT code, 2 runs (4 to 14 atoms): 5 to 9 s each on 16 vCPUs (AMD EPYC, Intel Xeon).", "HSE06 band edges of a bulk crystal in our DFT code, 2 runs (4 to 14 atoms): 9 to 10 s each on 16 vCPUs (AMD EPYC).", "r²SCAN+rVV10 relaxation of a slab in our DFT code, 3 runs (72 to 156 atoms): 62 to 642 s each on 16 vCPUs (AMD EPYC, Intel Xeon).", "r²SCAN+rVV10 single point of a slab in our DFT code, 3 runs (72 to 156 atoms): 36 to 143 s each on 16 vCPUs (AMD EPYC, Intel Xeon)."]}